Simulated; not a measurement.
{"series": "Pairs of S on a site of O with a defect on a site of Hf in monoclinic HfO2, at the charge +1", "what_changes": "the partner", "about": "These values are gathered from the members' own records, and the series may have further members that aren't given here. A pair of members is compared in the methods that have both. The methods disagree on it if two put it in opposite orders, each by more than any stated margin, and it's otherwise too close to tell if one is within that margin. Signs are counted likewise. A percentage is null where the mean size is within the margin. Agreement between methods doesn't show that they're right.", "quantities": [{"quantity": "the relaxation volume with the Fermi level tied to the conduction band's edge, in Å³", "methods_and_checks": ["Plane-wave PAW DFT, from supercells' stresses, with each method on its own lattice. Against measurements, and as a share of their mean size, HSE06 missed the volumes of 12 dopants in Si, Ge, GaAs and diamond by 20% on average, the pressure shifts of 16 levels in Si, Ge, GaAs and InP by 19%, and the traceless dipoles of 6 defects in Si and diamond by 26%, with every clear sign right. Most of those levels' shifts are largely the band's own. No other host was checked, and so no oxide or nitride."], "members": [{"member": "In on a site of Hf", "HSE06": 9.5, "DD-r²SCAN": 10.2, "r²SCAN": 10.4}, {"member": "La on a site of Hf", "HSE06": 19.4, "DD-r²SCAN": 20.0, "r²SCAN": 20.2}, {"member": "Lu on a site of Hf", "HSE06": 14.2, "DD-r²SCAN": 16.9, "r²SCAN": 16.3}, {"member": "Nb on a site of Hf", "HSE06": 0.6, "DD-r²SCAN": -0.1, "r²SCAN": 0.6}, {"member": "Sc on a site of Hf", "HSE06": 5.7, "DD-r²SCAN": 6.7, "r²SCAN": 6.7}, {"member": "Ta on a site of Hf", "HSE06": 1.1, "DD-r²SCAN": 0.2, "r²SCAN": 0.8}, {"member": "W on a site of Hf", "HSE06": 9.7, "DD-r²SCAN": 10.6, "r²SCAN": 10.7}, {"member": "Y on a site of Hf", "HSE06": 16.0, "DD-r²SCAN": 18.9, "r²SCAN": 18.7}], "agreement": {"margin": 0.7, "all methods": {"on_each_member's_sign": {"agree": 6, "disagree": 0, "too_close_to_tell": 2}, "on_each_pair's_order": {"agree": 26, "disagree": 0, "too_close_to_tell": 2}}, "DD-r²SCAN against HSE06": {"on_each_member's_sign": {"agree": 6, "disagree": 0, "too_close_to_tell": 2}, "on_each_pair's_order": {"agree": 26, "disagree": 0, "too_close_to_tell": 2}, "mean_difference": 0.9, "mean_absolute_difference_as_percent_of_the_mean_size": 13.6, "mean_absolute_difference_in_changes_between_members_as_percent_of_their_mean_size": 19.4}, "r²SCAN against HSE06": {"on_each_member's_sign": {"agree": 7, "disagree": 0, "too_close_to_tell": 1}, "on_each_pair's_order": {"agree": 26, "disagree": 0, "too_close_to_tell": 2}, "mean_difference": 1.03, "mean_absolute_difference_as_percent_of_the_mean_size": 11.5, "mean_absolute_difference_in_changes_between_members_as_percent_of_their_mean_size": 13.9}}}]}